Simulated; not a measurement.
{"property": "energy of slip along a plane", "host": "C", "host_structure": "diamond-cubic", "slip": "slip by 1/2[1 -1 0] on (1 1 1), in the shuffle set", "condition": "10×10²⁰ free electrons per cm³", "series": ["The slip by 1/2[1 -1 0] on (1 1 1), in the shuffle set in diamond-cubic C, by free carriers"], "definition": "It's the generalised stacking-fault energy: the excess over the perfect crystal, for each unit of area, as the crystal above a plane slips on that below. Its highest value is the unstable fault energy, and isn't a dislocation's Peierls barrier. On the straight path the atoms and the cell relax only along the normal. Its second half mirrors its first. On the free path they also relax sideways, at right angles to the vector. No atom relaxes along the vector, and the plane keeps its smallest cell, so a lower route may exist. The carriers have a uniform background of opposite charge in place of dopants, in the neutral crystal's lattice. The smearing weakens their binding, and a deep level can draw only on the carriers of this short cell.", "method": "r²SCAN, with plane waves and PAW, in a leaning periodic cell of 22 atoms with no vacuum, and one slip plane in its 23 Å. The learned potential PET-MAD mapped 99 shifts, up to 0.9 Å to either side of the straight path, in the unstrained neutral crystal. Its lowest route gave the free path's starts. The plane waves faded out smoothly about a cutoff of 390 eV, with Gaussian smearing of 0.1 eV, and energies are taken to zero width. It was relaxed on 15×15×1 k-points, and its energy is on 32×32×2. The DFT code's search for lower electronic states ran on each final structure, and included magnetic ones. HSE06, PBEsol and LDA repeated the highest points as single points on r²SCAN's structures, at 390, 390 and 390 eV. The structures were scaled by 0.998 for PBEsol and 0.992 for LDA, which brings the pure host to that functional's own volume. HSE06 took the coarser mesh, and its energies add r²SCAN's change from that to the finer one. There is no spin–orbit coupling, and no vibration or temperature. Neighbours are listed out to 1.88 Å, or to 1.22 times the nearest one's distance if that is more.", "known_errors": "The energy of slip hasn't been checked against measurements. Cells half as long again moved six curves' tops by 0.3% on average. A search on a wider grid, with about four times the points, found no lower unbroken path for any of 20 curves drawn at random. The effect of strain or of carriers hasn't been checked against measurements.", "doubts": ["Some of these results are doubtful; see the notes after them."], "geometry_r2SCAN": {"vector_in_the_printed_cells_ang": [1.259, -2.18, 0.0], "its_length_ang": 2.517, "gap_between_the_atomic_planes_ang": 1.541}, "straight_path": {"highest_energy_mJ_per_m2": {"r2SCAN": 8228, "HSE06": 9022, "PBEsol": 8252, "LDA": 8503}, "agreement": "The methods agree on the sign. They span 794, or 9% of their mean size.", "its_share_of_the_vector": 0.5, "steepest_slope_r2SCAN_GPa": 108.28, "curve_r2SCAN": {"share_of_the_vector": [0.1, 0.2, 0.3, 0.4, 0.5], "energy_mJ_per_m2": [766, 2825, 5494, 7627, 8228], "restoring_stress_GPa": [59.58, 99.63, 104.17, 59.81, 0.0], "expansion_along_the_normal_ang": [0.01, 0.08, 0.2, 0.41, 0.64], "largest_moment_muB": [0.0, 0.0, 0.0, 0.0, 0.36], "shortest_distance_across_the_plane_ang": ["C–C 1.57", "C–C 1.68", "C–C 1.90", "C–C 2.24", "C–C 2.61"]}, "at_the_highest_point_r2SCAN": {"on_the_coarser_mesh_mJ_per_m2": 8238, "nearest_inequivalent_atoms": [{"element": "C", "height_ang": -5.2, "neighbours_ang": "3 C at 1.541, 1 C at 1.547", "bader_charge_e": -0.01, "moment_muB": -0.01}, {"element": "C", "height_ang": -3.66, "neighbours_ang": "3 C at 1.538, 1 C at 1.547", "bader_charge_e": 0.0, "moment_muB": -0.01}, {"element": "C", "height_ang": -3.15, "neighbours_ang": "3 C at 1.538, 1 C at 1.606", "bader_charge_e": -0.02, "moment_muB": -0.06}, {"element": "C", "height_ang": -1.55, "neighbours_ang": "3 C at 1.509, 1 C at 1.606", "bader_charge_e": 0.05, "moment_muB": -0.05}, {"element": "C", "height_ang": -1.14, "neighbours_ang": "3 C at 1.509", "bader_charge_e": -0.05, "moment_muB": -0.36}], "cell_ang": [[2.517, 0.0, 0.0], [1.259, 2.18, 0.0], [0.629, 0.363, 23.249]], "atoms_ang": ["C 3.776 2.180 0.420", "C 1.259 0.727 0.935", "C 1.259 0.727 2.476", "C 2.517 1.453 2.990", "C 2.517 1.453 4.532", "C 3.776 2.180 5.045", "C 3.776 2.180 6.592", "C 1.259 0.727 7.096", "C 1.259 0.727 8.701", "C 2.517 1.453 9.106", "C 0.629 0.363 11.388", "C 1.888 1.090 11.793", "C 1.888 1.090 13.399", "C 3.146 1.817 13.902", "C 3.146 1.817 15.449", "C 0.629 0.363 15.963", "C 0.629 0.363 17.504", "C 1.888 1.090 18.019", "C 1.888 1.090 19.559", "C 3.146 1.817 20.074", "C 3.146 1.817 21.615", "C 0.629 0.363 22.129"]}}, "free_path": {"highest_energy_mJ_per_m2": {"r2SCAN": 7808, "HSE06": 8526, "PBEsol": 7492, "LDA": 7698}, "agreement": "The methods agree on the sign. They span 1.03e+03, or 13% of their mean size.", "its_share_of_the_vector": 0.5, "curve_r2SCAN": {"share_of_the_vector": [0.1, 0.2, 0.3, 0.4, 0.5, 0.6, 0.7, 0.8, 0.9], "energy_mJ_per_m2": [761, 2765, 5361, 7350, 7808, 7350, 5361, 2765, 761], "restoring_stress_GPa": [58.82, 96.57, 101.12, 48.89, 0.0, -48.9, -101.12, -96.56, -58.82], "expansion_along_the_normal_ang": [0.01, 0.07, 0.19, 0.38, 0.48, 0.38, 0.19, 0.07, 0.01], "move_to_the_side_ang": [-0.03, -0.11, -0.16, -0.3, -0.51, -0.3, -0.16, -0.11, -0.03], "largest_moment_muB": [0.0, 0.0, 0.0, 0.0, 0.2, 0.0, 0.0, 0.0, 0.0], "shortest_distance_across_the_plane_ang": ["C–C 1.57", "C–C 1.68", "C–C 1.90", "C–C 2.23", "C–C 2.50", "C–C 2.23", "C–C 1.90", "C–C 1.68", "C–C 1.57"]}, "at_the_highest_point_r2SCAN": {"on_the_coarser_mesh_mJ_per_m2": 7822, "nearest_inequivalent_atoms": [{"element": "C", "height_ang": -5.12, "neighbours_ang": "3 C at 1.541, 1 C at 1.546", "bader_charge_e": -0.01, "moment_muB": -0.0}, {"element": "C", "height_ang": -3.57, "neighbours_ang": "3 C at 1.539, 1 C at 1.546", "bader_charge_e": 0.0, "moment_muB": -0.01}, {"element": "C", "height_ang": -3.07, "neighbours_ang": "3 C at 1.539, 1 C at 1.594", "bader_charge_e": -0.02, "moment_muB": -0.03}, {"element": "C", "height_ang": -1.47, "neighbours_ang": "1 C at 1.509, 2 C at 1.515, 1 C at 1.594", "bader_charge_e": 0.05, "moment_muB": -0.03}, {"element": "C", "height_ang": -1.05, "neighbours_ang": "1 C at 1.509, 2 C at 1.515", "bader_charge_e": -0.05, "moment_muB": -0.2}], "cell_ang": [[2.517, 0.0, 0.0], [1.259, 2.18, 0.0], [0.191, 0.11, 23.084]], "atoms_ang": ["C 3.932 2.270 0.512", "C 1.415 0.817 1.026", "C 1.414 0.817 2.567", "C 2.673 1.543 3.081", "C 2.673 1.543 4.623", "C 3.931 2.270 5.136", "C 3.931 2.270 6.682", "C 1.414 0.816 7.188", "C 1.406 0.812 8.782", "C 2.661 1.537 9.204", "C 0.358 0.207 11.307", "C 1.613 0.931 11.729", "C 1.606 0.927 13.323", "C 2.864 1.653 13.829", "C 2.864 1.653 15.375", "C 0.347 0.200 15.889", "C 0.347 0.200 17.430", "C 1.605 0.927 17.945", "C 1.605 0.926 19.486", "C 2.863 1.653 20.000", "C 2.864 1.653 21.541", "C 0.346 0.200 22.055"]}}, "perfect_crystal_r2SCAN": {"space_group": "Fd-3m (227)", "unstrained_cell_to_which_the_indices_refer": {"a_ang": 3.56, "b_ang": 3.56, "c_ang": 3.56, "alpha": 90.0, "beta": 90.0, "gamma": 90.0}, "bulk_modulus_at_fixed_shape_and_sites_GPa": 452, "unstrained_gap_eV": 4.36, "atoms": [{"element": "C", "neighbours_ang": "4 C at 1.541", "bader_charge_e": -0.01}]}, "notes_on_the_results": {"doubts": ["In HSE06 the DFT code warned of uncompensated_moments."]}, "run_times": ["r²SCAN relaxation of the perfect crystal, in the DFT code (2 atoms): 6 s on 8 vCPUs (AMD EPYC).", "a search of paths of slip on the learned potential PET-MAD (12 atoms): 23 s on 16 vCPUs (AMD EPYC).", "r²SCAN single points of the perfect crystal, in the DFT code (22 atoms): 42 s on 8 vCPUs (AMD EPYC).", "r²SCAN relaxations and single points along a slip, in the DFT code, 3 runs (22 atoms): 685 to 2,415 s each on 16 vCPUs (AMD EPYC 9755, Intel Xeon 6975P-C, Intel Xeon Platinum 8488C).", "HSE06 single points on r²SCAN's structures, in the DFT code (22 atoms): 437 s on 16 vCPUs (Intel Xeon).", "PBEsol search for the perfect crystal's volume, in the DFT code (2 atoms): 3 s on 8 vCPUs (AMD EPYC).", "PBEsol single points on r²SCAN's structures, in the DFT code (22 atoms): 233 s on 16 vCPUs (AMD EPYC 9755).", "LDA search for the perfect crystal's volume, in the DFT code (2 atoms): 3 s on 8 vCPUs (AMD EPYC).", "LDA single points on r²SCAN's structures, in the DFT code (22 atoms): 161 s on 16 vCPUs (AMD EPYC 9755)."]}